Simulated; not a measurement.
{"title": "Ordered monolayers of R–SO₃H (R = 1H,1H,2H,2H-perfluorodecyl) on bare NiAl(110)", "method": "Plane-wave PAW DFT in VASP 6.6.1, at 0 K with no vibrations. rev-vdW-DF2 relaxed the structures, and r²SCAN+rVV10, optB88-vdW and BEEF-vdW are single points on those. The three vdW-DFs use VASP's recommended PAW datasets at 500 eV, and r²SCAN+rVV10 harder ones at 600 eV. The single points have real-space projectors, a dipole correction and on a metal a finer mesh of k-points than the relaxations. Smearing is Gaussian, of 0.15 eV on a metal and otherwise 0.03, and energies are extrapolated to none. At each density, rigid molecules with extended chains were packed from random starts, the learned potential PET-MAD-S with D3 relaxed and varied the best of those, and DFT relaxed the lowest few. The free molecule is the lowest of up to four conformers, with its chain extended.", "known_errors": "This kind of calculation missed our marks against measured monolayers, each of which was compared at its measured density, or else at the one with the lowest energy per molecule. For 33 layers the change of work function was off by 0.5 to 0.6 eV (69 to 87%, by the functional), mostly too negative, which is about as poor as guessing one value. Only 8 of those were measured from a clean face, and there rev-vdW-DF2 was off by 0.4 eV (56%). The tilts of 22 were off by 23° (109%), mostly too large. The thicknesses of 13 were off by 18%, and the densities of 18 by 19%, both mostly too small. The energies are unchecked. A second, harder search of 55 random layers found a packing over 0.1 eV lower for 3 of them, by up to 0.3 eV (16%). It moved their changes of work function, which depend strongly on the packing, by about 0.14 eV (12%) on average, and by up to 1.6 eV. Finer k-points moved 16 layers' energies by at most 0.02 eV (0.3% on average). The layer is a perfect crystal with at most three molecules in its cell, on a flat face. So small a cell can space the heads unevenly, which overstates a layer's crowding. A real layer has disordered chains, domains and pinholes, and may rebuild the face, as thiolates do on Cu, Ag and Au by binding adatoms. The search started from the stated form of the head, with acidic protons free to move, so another form may be lower. No barrier to forming the layer, or to its falling apart, was calculated. The energies leave out the entropy that a gas loses on binding, and any solvent, so they don't by themselves say which density forms. ", "face": {"name": "bare NiAl(110)", "made": "The slab was cut from the bulk crystal, with 4 atomic layers. The lowest 2 are held at the bulk's places. It keeps the lattice constants of r²SCAN+rVV10, and was relaxed again in each layer's own cell."}, "molecule": {"formula": "C₁₀H₅F₁₇O₃S", "smiles": "OS(=O)(=O)CCC(F)(F)C(F)(F)C(F)(F)C(F)(F)C(F)(F)C(F)(F)C(F)(F)C(F)(F)F", "R": "1H,1H,2H,2H-perfluorodecyl"}, "equation": "R–SO₃H → RSO₃* + ½ H₂", "notation": "* marks what is on the face, and a negative energy is downhill from the clean face and the gas. A tilt is from the face's normal, and the thickness runs from the clean face's highest atom to each molecule's highest, both other than H, and is averaged over the cell's molecules. The change of work function is that of the vacuum level over the face, against that under the slab.", "layers": [{"molecules_per_nm²": 3.46, "area_per_molecule_Å²": 28.9, "molecules_in_the_cell": 2, "k_points": "4×8", "energy_of_the_equation_per_molecule_eV": {"rev-vdW-DF2": -2.43, "r²SCAN+rVV10": -2.65, "optB88-vdW": -3.12, "BEEF-vdW": -2.45}, "energy_per_area_in_rev-vdW-DF2_eV_per_nm²": -8.4, "change_of_work_function_eV": {"rev-vdW-DF2": 0.55, "r²SCAN+rVV10": 0.48, "optB88-vdW": 0.57, "BEEF-vdW": 0.65}, "work_function_of_the_clean_slab_eV": {"rev-vdW-DF2": 4.92, "r²SCAN+rVV10": 4.87, "optB88-vdW": 4.9, "BEEF-vdW": 4.91}, "tilt_of_each_tail_degrees": [32, 33], "thickness_Å": 14.9, "gauche_bonds_within_the_cell's_tails": 0, "each_molecule's_bonds_to_the_face_Å": ["O–Al 1.92, O–Al 1.93", "O–Al 1.91, O–Al 1.92"], "packings_relaxed_with_the_potential": 80, "DFT's_other_packings_above_it_eV_per_molecule": [0.23]}, {"molecules_per_nm²": 2.89, "area_per_molecule_Å²": 34.6, "molecules_in_the_cell": 1, "k_points": "6×8", "energy_of_the_equation_per_molecule_eV": {"rev-vdW-DF2": -2.44, "r²SCAN+rVV10": -2.66, "optB88-vdW": -3.11, "BEEF-vdW": -2.43}, "energy_per_area_in_rev-vdW-DF2_eV_per_nm²": -7.0, "change_of_work_function_eV": {"rev-vdW-DF2": 0.33, "r²SCAN+rVV10": 0.28, "optB88-vdW": 0.33, "BEEF-vdW": 0.41}, "work_function_of_the_clean_slab_eV": {"rev-vdW-DF2": 4.92, "r²SCAN+rVV10": 4.88, "optB88-vdW": 4.9, "BEEF-vdW": 4.91}, "tilt_of_each_tail_degrees": [46], "thickness_Å": 12.8, "gauche_bonds_within_the_cell's_tails": 0, "each_molecule's_bonds_to_the_face_Å": ["O–Al 1.91, O–Al 1.92"], "packings_relaxed_with_the_potential": 80, "DFT's_other_packings_above_it_eV_per_molecule": [0.04, 0.52]}, {"molecules_per_nm²": 2.47, "area_per_molecule_Å²": 40.4, "molecules_in_the_cell": 2, "k_points": "5×5", "energy_of_the_equation_per_molecule_eV": {"rev-vdW-DF2": -2.37, "r²SCAN+rVV10": -2.53, "optB88-vdW": -2.96, "BEEF-vdW": -2.38}, "energy_per_area_in_rev-vdW-DF2_eV_per_nm²": -5.9, "change_of_work_function_eV": {"rev-vdW-DF2": 0.14, "r²SCAN+rVV10": 0.08, "optB88-vdW": 0.17, "BEEF-vdW": 0.21}, "work_function_of_the_clean_slab_eV": {"rev-vdW-DF2": 4.89, "r²SCAN+rVV10": 4.85, "optB88-vdW": 4.87, "BEEF-vdW": 4.88}, "tilt_of_each_tail_degrees": [51, 50], "thickness_Å": 12.2, "gauche_bonds_within_the_cell's_tails": 0, "each_molecule's_bonds_to_the_face_Å": ["O–Al 1.92, O–Al 1.93", "O–Al 1.92, O–Al 1.94"], "packings_relaxed_with_the_potential": 80, "DFT's_other_packings_above_it_eV_per_molecule": [0.08, 0.3]}], "between_the_densities": {"molecules_per_nm²_with_the_lowest_energy_per_molecule": {"rev-vdW-DF2": 2.89, "r²SCAN+rVV10": 2.89, "optB88-vdW": 3.46, "BEEF-vdW": 3.46}, "one_density_is_within_0.05_eV_of_the_lowest_in_every_method": true, "energy_of_each_added_molecule_eV": {"from 2.47 to 2.89 per nm²": {"rev-vdW-DF2": -2.8, "r²SCAN+rVV10": -3.4, "optB88-vdW": -4.0, "BEEF-vdW": -2.7}, "from 2.89 to 3.46 per nm²": {"rev-vdW-DF2": -2.4, "r²SCAN+rVV10": -2.6, "optB88-vdW": -3.2, "BEEF-vdW": -2.6}}, "note": "An added molecule's energy is a small difference between two layers, which magnifies their errors several times."}, "structure_of_one_layer": {"molecules_per_nm²": 3.46, "cell_Å": [[-8.572, 8.082, 0.0], [-2.857, -4.041, 0.0], [0.0, 0.0, 42.0]], "atoms_Å": ["Ni -2.86 2.02 1.00 held", "Al -4.29 4.04 1.00 held", "Ni -5.71 4.04 3.02 held", "Al -7.14 2.02 3.02 held", "Ni -8.58 2.01 5.03", "Al -7.15 4.04 5.02", "Ni -8.56 4.02 6.92", "Al -7.13 6.06 7.41", "Ni -8.57 6.06 1.00 held", "Al -1.43 0.00 1.00 held", "Ni -2.86 0.00 3.02 held", "Al -4.29 -2.02 3.02 held", "Ni -2.87 2.01 5.03", "Al -4.28 -0.01 5.02", "Ni -5.67 -0.01 6.91", "Al -4.25 2.04 7.35", "Ni -2.86 -2.02 1.00 held", "Al -4.29 0.00 1.00 held", "Ni -5.71 0.00 3.02 held", "Al -4.29 2.02 3.02 held", "Ni -5.72 2.01 5.13", "Al -4.29 4.04 5.05", "Ni -5.76 4.05 6.91", "Al -7.16 1.99 7.37", "Ni -8.57 2.02 1.00 held", "Al -10.00 4.04 1.00 held", "Ni 0.00 0.00 3.02 held", "Al -1.43 -2.02 3.02 held", "Ni -2.84 -2.02 5.04", "Al -1.43 0.00 5.04", "Ni -2.87 -0.01 6.93", "Al -4.28 -2.04 7.18", "Ni -5.71 2.02 1.00 held", "Al -7.14 4.04 1.00 held", "Ni -8.57 4.04 3.02 held", "Al -7.14 6.06 3.02 held", "Ni -8.57 6.06 5.14", "Al -10.00 4.04 5.04", "Ni 0.00 0.00 6.92", "Al -1.46 -2.03 7.40", "O -6.90 1.85 9.28", "S -5.67 1.98 10.13", "O -4.44 2.09 9.26", "O -5.75 3.05 11.09", "C -5.53 0.42 10.98", "C -4.38 0.50 12.00", "C -4.37 -0.71 12.91", "F -5.64 -0.96 13.40", "F -3.98 -1.84 12.22", "C -3.41 -0.49 14.12", "F -2.17 -0.23 13.59", "F -3.86 0.62 14.78", "C -3.26 -1.66 15.15", "F -4.50 -2.04 15.56", "F -2.66 -2.71 14.50", "C -2.42 -1.29 16.43", "F -3.08 -0.30 17.10", "F -1.20 -0.82 16.02", "C -2.18 -2.48 17.43", "F -1.60 -3.52 16.76", "F -3.40 -2.87 17.91", "C -1.25 -2.12 18.66", "F -0.02 -1.80 18.18", "F -1.79 -1.05 19.31", "C -1.07 -3.28 19.70", "F -0.48 -4.35 19.08", "F -2.29 -3.65 20.19", "C -0.19 -2.92 20.94", "F 1.05 -2.53 20.58", "F -0.76 -1.94 21.68", "F -0.08 -4.03 21.71", "H -6.50 0.26 11.46", "H -5.38 -0.34 10.20", "H -3.40 0.57 11.49", "H -4.51 1.40 12.63", "O -9.83 6.19 9.29", "S -8.61 6.53 10.09", "O -7.37 6.10 9.32", "O -8.56 7.90 10.55", "C -8.65 5.44 11.50", "C -7.33 5.52 12.26", "C -7.51 5.06 13.70", "F -8.04 6.09 14.45", "F -8.43 4.02 13.77", "C -6.19 4.57 14.38", "F -5.92 3.30 13.93", "F -5.17 5.38 13.98", "C -6.24 4.54 15.94", "F -6.21 5.82 16.40", "F -7.41 3.96 16.32", "C -5.06 3.74 16.60", "F -3.89 4.12 16.01", "F -5.26 2.41 16.37", "C -4.93 3.97 18.15", "F -6.17 3.82 18.71", "F -4.51 5.25 18.36", "C -3.94 3.00 18.88", "F -4.38 1.71 18.72", "F -2.72 3.12 18.28", "C -3.77 3.25 20.41", "F -4.98 3.07 21.02", "F -3.36 4.53 20.63", "C -2.74 2.31 21.12", "F -3.10 1.01 21.01", "F -1.50 2.47 20.60", "F -2.70 2.64 22.44", "H -9.52 5.79 12.09", "H -8.86 4.44 11.11", "H -6.58 4.90 11.76", "H -6.95 6.55 12.32"]}, "run_times": ["rev-vdW-DF2 relaxation of a molecule in VASP, with the learned potential PET-MAD-S choosing the steps, 3 runs (36 atoms): 554 to 1,291 s each on 32 vCPUs (AMD EPYC).", "single points of a molecule in VASP, in rev-vdW-DF2, optB88-vdW, BEEF-vdW (36 atoms): 1,272 s on 32 vCPUs (AMD EPYC).", "single points of a molecule in VASP, in r²SCAN+rVV10 (36 atoms): 409 s on 32 vCPUs (Intel Xeon).", "rev-vdW-DF2 relaxation of a molecule in VASP, with the learned potential PET-MAD-S choosing the steps (2 atoms): 160 s on 8 vCPUs (AMD EPYC).", "single points of a molecule in VASP, in rev-vdW-DF2, optB88-vdW, BEEF-vdW (2 atoms): 206 s on 8 vCPUs (AMD EPYC).", "single points of a molecule in VASP, in r²SCAN+rVV10 (2 atoms): 183 s on 8 vCPUs (AMD EPYC).", "search over packings with the learned potential PET-MAD-S and D3, 2 runs (110 to 126 atoms): 652 to 864 s each on 32 vCPUs (AMD EPYC).", "rev-vdW-DF2 relaxation in VASP, with the learned potential PET-MAD-S choosing the steps, 12 runs (56 to 126 atoms): 1,073 to 15,660 s each on 32 vCPUs (AMD EPYC, Intel Xeon).", "rev-vdW-DF2 relaxation in VASP, with the learned potential PET-MAD-S choosing the steps, 5 runs (24 to 40 atoms): 884 to 1,402 s each on 16 vCPUs (AMD EPYC, Intel Xeon).", "single points in VASP, in rev-vdW-DF2, optB88-vdW, BEEF-vdW, 6 runs (56 to 126 atoms): 1,658 to 7,456 s each on 32 vCPUs (AMD EPYC, Intel Xeon).", "single points in VASP, in r²SCAN+rVV10, 5 runs (24 to 110 atoms): 3,858 to 18,169 s each on 32 vCPUs (AMD EPYC, Intel Xeon).", "single points in VASP, in rev-vdW-DF2, with spin, 3 runs (59 to 126 atoms): 721 to 3,014 s each on 32 vCPUs (AMD EPYC, Intel Xeon).", "single points in VASP, in rev-vdW-DF2, optB88-vdW, BEEF-vdW, 2 runs (24 to 40 atoms): 2,245 to 2,789 s each on 16 vCPUs (AMD EPYC).", "search over packings with the learned potential PET-MAD-S and D3 (59 atoms): 508 s on 16 vCPUs (AMD EPYC).", "single points in VASP, with no result as it ran out of memory: 7,751 s on 32 vCPUs (AMD EPYC).", "single points in VASP, in r²SCAN+rVV10 (126 atoms): 16,719 s on 60 vCPUs (AMD EPYC)."]}